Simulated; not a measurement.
{"series": "Wet etching by water, helped by H₂PO₄⁻, with 3 further water molecules: Si(OSiH₃)–OSiH₃, with OH or F on the centre", "what_changes": "the number of F groups on the centre", "about": "These values are gathered from the members' own records, and the series may have further members that aren't given here. A pair of members is compared in the methods that have both. The methods disagree on it if two put it in opposite orders, each by more than any stated margin, and it's otherwise too close to tell if one is within that margin. Signs are counted likewise. A percentage is null where the mean size is within the margin. Agreement between methods doesn't show that they're right.", "quantities": [{"quantity": "the free-energy barrier at 25 °C, in kJ/mol, as the largest rise from the separate reactants, their complex or an intermediate", "methods_and_checks": ["Each cluster is a free molecule, whose name gives the bond that breaks after a dash, or as atoms 1 and 2 of its SMILES, and one step's rate isn't a film's etch rate. The functionals' values are def2-TZVPD single points by PySCF 2.15.1, in SMD water unless another continuum is named, on B3LYP-D4's structures, which a learned potential proposed, and with B3LYP-D4's vibrations. Any CCSD(T) is Psi4 1.11's DLPNO, with MP2's correction to the basis limit and ωB97M-V's solvation. The separate reactants are the cluster alone, and the etchant with its waters, each at 1 mol/L but for water, which is pure. Every method's barrier is along the path whose top is the lowest found by ωB97M-V, though it may start from a minimum beside that path, and every method's highest free energy is on that same path, which needn't be the lowest by the other methods. These calculations missed their check against measurements. ωB97M-V's barriers are 13 kJ/mol (17%) off on average for molecules in water, and order 49 of 53 clearly different pairs rightly, but its differences are about as far off as the measured ones are large. Against films' etch rates it's 27 kJ/mol (30%) off for Si, Ge and their compounds, and 44 (54%) too low for metals' oxides. It orders only 24 of 35 clear pairs of films rightly, and wrongly makes nitride faster than silica in dilute HF, and Ge slower than Si in H₂O₂.", "Water's own path also runs in such a bath, so a barrier above water's doesn't mean that this etchant slows the step."], "members": [{"member": "Si(OSiH₃)(OH)₂–OSiH₃", "note": "Associative.", "ωB97M-V": 61.5, "PBE0-D3(BJ)": 60.1, "r²SCAN-D4": 56.3, "LC-ωPBE-D3(BJ)": 60.2, "ωB97M-V in C-PCM": 58.8}, {"member": "Si(OSiH₃)F₂–OSiH₃", "note": "Associative.", "ωB97M-V": 40.9, "PBE0-D3(BJ)": 44.8, "r²SCAN-D4": 41.6, "LC-ωPBE-D3(BJ)": 42.5, "ωB97M-V in C-PCM": 38.0}], "agreement": {"margin": 4.0, "all methods": {"on_each_member's_sign": {"agree": 2, "disagree": 0}, "on_each_pair's_order": {"agree": 1, "disagree": 0}}, "PBE0-D3(BJ) against ωB97M-V": {"on_each_member's_sign": {"agree": 2, "disagree": 0}, "on_each_pair's_order": {"agree": 1, "disagree": 0}, "mean_difference": 1.25, "mean_absolute_difference_as_percent_of_the_mean_size": 5.2, "mean_absolute_difference_in_changes_between_members_as_percent_of_their_mean_size": 25.7}, "r²SCAN-D4 against ωB97M-V": {"on_each_member's_sign": {"agree": 2, "disagree": 0}, "on_each_pair's_order": {"agree": 1, "disagree": 0}, "mean_difference": -2.25, "mean_absolute_difference_as_percent_of_the_mean_size": 5.8, "mean_absolute_difference_in_changes_between_members_as_percent_of_their_mean_size": 28.6}, "LC-ωPBE-D3(BJ) against ωB97M-V": {"on_each_member's_sign": {"agree": 2, "disagree": 0}, "on_each_pair's_order": {"agree": 1, "disagree": 0}, "mean_difference": 0.15, "mean_absolute_difference_as_percent_of_the_mean_size": 2.8, "mean_absolute_difference_in_changes_between_members_as_percent_of_their_mean_size": 14.1}, "ωB97M-V in C-PCM against ωB97M-V": {"on_each_member's_sign": {"agree": 2, "disagree": 0}, "on_each_pair's_order": {"agree": 1, "disagree": 0}, "mean_difference": -2.8, "mean_absolute_difference_as_percent_of_the_mean_size": 5.5, "mean_absolute_difference_in_changes_between_members_as_percent_of_their_mean_size": 1.0}}}, {"quantity": "the path's highest free energy above the separate reactants at 25 °C, in kJ/mol", "methods_and_checks": ["Each cluster is a free molecule, whose name gives the bond that breaks after a dash, or as atoms 1 and 2 of its SMILES, and one step's rate isn't a film's etch rate. The functionals' values are def2-TZVPD single points by PySCF 2.15.1, in SMD water unless another continuum is named, on B3LYP-D4's structures, which a learned potential proposed, and with B3LYP-D4's vibrations. Any CCSD(T) is Psi4 1.11's DLPNO, with MP2's correction to the basis limit and ωB97M-V's solvation. The separate reactants are the cluster alone, and the etchant with its waters, each at 1 mol/L but for water, which is pure. Every method's barrier is along the path whose top is the lowest found by ωB97M-V, though it may start from a minimum beside that path, and every method's highest free energy is on that same path, which needn't be the lowest by the other methods. These calculations missed their check against measurements. ωB97M-V's barriers are 13 kJ/mol (17%) off on average for molecules in water, and order 49 of 53 clearly different pairs rightly, but its differences are about as far off as the measured ones are large. Against films' etch rates it's 27 kJ/mol (30%) off for Si, Ge and their compounds, and 44 (54%) too low for metals' oxides. It orders only 24 of 35 clear pairs of films rightly, and wrongly makes nitride faster than silica in dilute HF, and Ge slower than Si in H₂O₂.", "Water's own path also runs in such a bath, so a barrier above water's doesn't mean that this etchant slows the step."], "members": [{"member": "Si(OSiH₃)(OH)₂–OSiH₃", "ωB97M-V": 61.5, "PBE0-D3(BJ)": 60.1, "r²SCAN-D4": 56.3, "LC-ωPBE-D3(BJ)": 60.2, "ωB97M-V in C-PCM": 58.8}, {"member": "Si(OSiH₃)F₂–OSiH₃", "ωB97M-V": 40.9, "PBE0-D3(BJ)": 44.8, "r²SCAN-D4": 41.6, "LC-ωPBE-D3(BJ)": 42.5, "ωB97M-V in C-PCM": 38.0}], "agreement": {"margin": 4.0, "all methods": {"on_each_member's_sign": {"agree": 2, "disagree": 0}, "on_each_pair's_order": {"agree": 1, "disagree": 0}}, "PBE0-D3(BJ) against ωB97M-V": {"on_each_member's_sign": {"agree": 2, "disagree": 0}, "on_each_pair's_order": {"agree": 1, "disagree": 0}, "mean_difference": 1.25, "mean_absolute_difference_as_percent_of_the_mean_size": 5.2, "mean_absolute_difference_in_changes_between_members_as_percent_of_their_mean_size": 25.7}, "r²SCAN-D4 against ωB97M-V": {"on_each_member's_sign": {"agree": 2, "disagree": 0}, "on_each_pair's_order": {"agree": 1, "disagree": 0}, "mean_difference": -2.25, "mean_absolute_difference_as_percent_of_the_mean_size": 5.8, "mean_absolute_difference_in_changes_between_members_as_percent_of_their_mean_size": 28.6}, "LC-ωPBE-D3(BJ) against ωB97M-V": {"on_each_member's_sign": {"agree": 2, "disagree": 0}, "on_each_pair's_order": {"agree": 1, "disagree": 0}, "mean_difference": 0.15, "mean_absolute_difference_as_percent_of_the_mean_size": 2.8, "mean_absolute_difference_in_changes_between_members_as_percent_of_their_mean_size": 14.1}, "ωB97M-V in C-PCM against ωB97M-V": {"on_each_member's_sign": {"agree": 2, "disagree": 0}, "on_each_pair's_order": {"agree": 1, "disagree": 0}, "mean_difference": -2.8, "mean_absolute_difference_as_percent_of_the_mean_size": 5.5, "mean_absolute_difference_in_changes_between_members_as_percent_of_their_mean_size": 1.0}}}]}